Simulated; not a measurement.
{"formula": "RaSr(O2)2", "space_group": "C2/m", "property": "band gap", "method": {"name": "HSE06, without phonons or spin–orbit coupling, but for the values that name the coupling", "program": "dft", "known_error": "In our tests on crystals other than halides to which it gave 4 to 6 eV, HSE06 missed 14 measured band gaps by 0.4 eV on average, nearly always too narrow, and 28 edges of absorption by as much, either way."}, "notes": ["The change that spin–orbit coupling makes to the gap is from HSE06 made self-consistent with it.", "Coordinates of k are in the reciprocal axes of the conventional cell.", "The remaining notes are on the crystal's structure and ground state.", "Nearly all the compounds of Ra from which the hull is built are copies of like elements' compounds, so a missing competing phase is likelier than usual."], "structure": {"cell": {"a": 6.483, "b": 5.287, "c": 5.933, "beta": 92.58}, "sites": [["Ra", "2a", 0, 0, 0], ["Sr", "2d", 0, 0.5, 0.5], ["O", "4i", 0.114, 0, 0.4996], ["O", "4i", 0.4276, 0, 0.0927]], "relaxed_in": "r²SCAN", "starting_structure": "a guess, made by putting other elements into another crystal's structure, with its cell estimated from like compounds, by learned potentials and a fit to DFT's volumes"}, "values": {"band_gap_eV": 4.47, "gap_type": "indirect", "valence_top_at": "zone-boundary point k = (1, 0, −0.5)", "conduction_bottom_at": "zone-boundary point k = (0.5, 0.5, −0.5)", "least_direct_gap_eV": 4.83, "least_direct_gap_at": "zone-boundary point k = (0.5, 0.5, −0.5)", "band_gap_with_spin_orbit_eV": 4.47, "least_direct_gap_with_spin_orbit_eV": 4.81}, "ground_state": {"method": "r²SCAN", "program": "dft", "energy_above_hull_meV_per_atom": 59, "band_gap_eV": 3.12, "band_gap_with_spin_orbit_eV": 3.12, "magnetic_order": "none"}, "run_times": {"this_property": ["HSE06 single point with band energies, 2 runs (6 atoms): 10 s (45 k-points, bands at 2 k-points) and 11 s (75 k-points, bands at 9 k-points) on 16 vCPUs (Intel Xeon).", "HSE06+SOC single point with band energies (6 atoms, 45 k-points, bands at 2 k-points): 5.1 min on 16 vCPUs (Intel Xeon).", "Together these used 88 vCPU-minutes."]}}